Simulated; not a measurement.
{"material": "Pm-3m YbPd(111) on P-3m1 SrMg₂Sb₂(0001)", "family": "metals on semiconductors and insulators", "design": {"substrate": "SrMg2Sb2", "film": "YbPd", "fit": 1}, "method": "One abrupt interface between two stoichiometric slabs in vacuum, at 0 K, with the film strained to the substrate. Indices are on the axes of each space group's standard setting. Each crystal was relaxed beforehand in r²SCAN+rVV10 in VASP. The learned potential PET-MAD ranked its faces and endings, and with D3 chose the arrangement, and but for magnetic metals and some other magnets set the film's thinning and inner displacements and each slab's far face, which DFT holds as they are. r²SCAN+rVV10 in our DFT code (PAW, 480 eV, dipole correction) relaxed up to 6 Å on each side of the interface, and the same atoms of each slab alone, for up to three pairs of endings. The values are those of the pair with the highest work of separation less the cost of its two cuts, which is the potential's less what the bare slabs gain in DFT. That pair's bare film is then compared, by its shape, with a table, made once beforehand, of the substrates that this library's calculations relaxed for the same cut of its face. Here the most like of them lies clearly above the lowest in a cell that tiles this one, of those with no more paired anions. So the film is also started from that lowest slab, strained to fit, and relaxed and run in the same way as the search's. It ends 0.26 J/m² lower, so the work of separation, the film's bare levels and the dipole are that film's. Band edges are those of the unstrained bulk crystals in HSE06, plus any spin–orbit shift, lined up by the atoms' potentials in each slab's middle, and followed to the interface along any field there. The spin–orbit shifts of SrMg₂Sb₂ are from r²SCAN in VASP.", "check_against_measurements": {"summary": "The barriers were compared with published measurements on 249 pairs, whatever face was measured and with a pair's two barriers related by its measured gap, and were 0.45 eV off for electrons and 0.53 for holes (root mean square), with the largest misses on wide gaps. Their differences between two substrates under one metal beat predicting none, though for electrons only narrowly without the gaps of over 5 eV, but those between two metals on one substrate didn't: they were 0.44 eV off against 0.38, though 70% of those measured at 0.2 eV or more had the right sign. The works were compared with those of 62 pairs, mostly from liquid drops on ceramics or glass and then raised by 28% (the median by which the solid metals' calculated surface energies exceed their liquids' measured surface tensions), and were 0.76 J/m² too high on average, most of all on nitrides, SiC and diamond, and their differences were worse than predicting none (1.04 against 0.54 J/m²). The dipole is unchecked. Where two metals' barriers were calculated to differ by 0.65 eV or more, the measured difference was typically a third of that, so a ranking of metals is the calculation's, and may not hold in real contacts. The 25 electron barriers that were calculated at 0.6 eV or less, with 1.5 eV or more for holes, were 0.5 eV too low on average. About a fifth of the library was added after this comparison: most of its magnets, ordered alloys and semimetals, every crystal of over 24 atoms, and those with Pr, Nd or a noble gas. Eleven electron barriers with those metals, seven of them Cr's, were then 0.77 eV off, or 0.43 without Cr on BN, which was 2.2 eV too low. Three more were stopped unfinished.", "properties": {"electron barrier": {"bar": "missed, with an error in a change of substrate of 0.63 eV, against a bar of 0.40 and 1.31 for predicting no change", "least_change_taken_as_resolved": "0.65 eV"}, "hole barrier": {"bar": "missed, with an error in a change of substrate of 0.80 eV, against a bar of 0.40 and 1.71 for predicting no change", "least_change_taken_as_resolved": "0.8 eV"}}, "failed": {"a barrier's change between two metals on one substrate": "an error of 0.44 eV, against a bar of 0.40 and 0.38 for predicting no change", "work of separation": "an error in a change of 1.04 J/m², against a bar of 0.45 and 0.54 for predicting no change"}}, "known_limit": "Against measurements of liquid metals on crystals with a gap, this method's works of separation did worse than predicting no change. They are those of ideal, clean faces, and can be many times the measured ones, above all on diamond, SiC and nitrides.", "warnings": ["Nothing tests how far the two crystals would react in time, or whether this interface could be grown. Other faces, endings or oxygen contents can give very different values."], "caution": "Some of these results are doubtful; see the notes after them.", "substrate": {"formula": "SrMg2Sb2", "space_group": "P-3m1", "lattice_lengths_A": null, "face": "(0001)", "cells_in_the_ending": 1, "outer_planes_before_relaxing": "Mg, Sb at 0.9 Å, Sr at 2.9 Å", "on_the_relaxed_bare_face": "each element's outermost atom lies at a depth of 0.0 Å for Mg, 0.6 Å for Sb and 2.7 Å for Sr", "hse06_gap_eV": 1.29, "r2scan_rvv10_gap_without_spin_orbit_coupling_eV": 1.3, "spin_orbit_coupling_included": true, "bare_ionisation_energy_eV": 4.08, "bare_electron_affinity_eV": 2.78}, "film": {"formula": "YbPd", "space_group": "Pm-3m", "lattice_lengths_A": null, "face": "(111)", "cells_in_the_ending": 1, "outer_planes_before_relaxing": "Pd, Yb at 1.0 Å, Pd at 2.0 Å, Yb at 2.9 Å", "on_the_relaxed_bare_face": "each element's outermost atom lies at a depth of 0.0 Å for Yb and 1.4 Å for Pd", "note": "The lattice lengths are the unstrained crystal's, and the bare levels the strained film's.", "bare_work_function_eV": 2.52}, "fit": null, "values": {"electron_barrier_eV": 0.66, "hole_barrier_eV": 0.64, "work_of_separation_J_per_m2": 1.72, "shortest_distance_across_A": 2.73, "interface_dipole_eV": -0.92}, "standard_errors": {}, "definitions": {"electron_barrier_eV": "The substrate's conduction edge less the Fermi level.", "hole_barrier_eV": "The Fermi level less the substrate's valence edge.", "work_of_separation_J_per_m2": "The energy to part the interface into two relaxed slabs, with the film still strained.", "shortest_distance_across_A": "The shortest distance between an atom of the substrate and one of the film.", "interface_dipole_eV": "How far joining raises the film's levels against the substrate's, from where a common vacuum level puts them."}, "search": ["the learned potential PET-MAD, with D3's dispersion, relaxed 32 placings of 2 pairs of endings, and has a work of separation of 2.13 J/m² for this one, against its own bare slabs", "SrMg₂Sb₂ ends, before relaxing and in one cell of its face, in Mg, Sb at 0.9 Å, Sr at 2.9 Å", "YbPd ends, before relaxing and in one cell of its face, in Pd, Yb at 1.0 Å, Pd at 2.0 Å, Yb at 2.9 Å", "the potential has no spin, and was given Ca in place of Yb"], "other_endings": ["with YbPd ending in Yb, Pd at 1.0 Å, Yb at 2.0 Å, Pd at 2.9 Å, the search's own cells rank 0.50 J/m² behind in the same DFT, and that pair was taken no further"], "bonding": "shortest distance across 2.73 Å (Pd–Mg, the film's atom first); contacts within 1.17 times their covalent radii and 0.7 Å of both atoms' shortest: Pd–Mg 20.8 per nm² at 2.73–2.85 Å, Pd–Sb 15.6 per nm² at 2.92–2.93 Å, Yb–Sb 5.2 per nm² at 3.02 Å, Pd–Sr 5.2 per nm² at 3.17 Å, Yb–Mg 15.6 per nm² at 3.22–3.23 Å", "structure": {"cell_A": [[4.714, 0.0, 0.0], [-2.357, 4.082, 0.0], [0.0, 0.0, 48.0]], "symbols": "Mg Sb Sr Sb Mg Mg Sb Sr Sb Mg Mg Sb Sr Sb Mg Yb Pd Yb Pd Yb Pd Yb Pd Yb Pd Yb Pd", "substrate_atoms": 15, "positions_from_the_learned_potential_A": [[2.35, 1.36, 6.96], [-0.0, 2.72, 7.52], [0.0, 0.0, 9.63], [2.36, 1.36, 11.62], [-0.0, 2.72, 12.51], [2.36, 1.36, 14.52], [-0.0, 2.72, 15.41], [0.0, 0.0, 17.43], [2.36, 1.36, 19.44], [-0.0, 2.72, 20.34], [2.36, 1.36, 22.34], [-0.0, 2.72, 23.24], [2.36, 4.07, 25.22], [2.35, 1.35, 27.32], [-0.01, 2.71, 28.62], [-0.01, 2.7, 41.04], [2.35, 1.34, 39.75], [2.35, 4.06, 38.8], [-0.01, 2.7, 37.83], [2.35, 1.34, 36.69], [2.35, 4.07, 35.69], [-0.01, 2.71, 34.64], [2.35, 1.35, 33.55], [2.35, 4.07, 32.53], [-0.01, 2.71, 31.53], [2.35, 1.35, 30.38], [2.35, 4.08, 28.34]], "relaxed_positions_A": [[2.35, 1.36, 6.96], [-0.0, 2.72, 7.52], [0.0, 0.0, 9.63], [2.36, 1.36, 11.62], [0.0, 2.72, 12.51], [2.36, 1.36, 14.52], [0.0, 2.72, 15.41], [0.0, 0.0, 17.43], [2.36, 1.36, 19.44], [0.0, 2.72, 20.34], [2.36, 1.36, 22.34], [0.0, 2.72, 23.24], [2.36, 4.08, 25.25], [2.35, 1.36, 27.34], [-0.0, 2.71, 28.64], [-0.0, 2.71, 40.88], [2.35, 1.35, 39.59], [2.35, 4.07, 38.64], [-0.0, 2.71, 37.67], [2.35, 1.35, 36.53], [2.35, 4.07, 35.53], [-0.01, 2.71, 34.52], [2.35, 1.35, 33.47], [2.35, 4.07, 32.44], [-0.0, 2.71, 31.49], [2.35, 1.35, 30.37], [2.35, 4.08, 28.42]], "largest_force_eV_per_A": 0.019}, "notes_on_the_results": {"warnings": ["Alone, the slab of YbPd has rearranged, moving an atom of Yb by 3.0 Å. Its bare levels are that slab's, and the work is measured against it.", "The joined cell is the search's own, and wasn't started again from the lower bare film, so it may not be the lowest. A lower one would have a higher work, and could have another line-up and dipole.", "The comparison with measurements had each search's own bare slabs and joined cell, so it doesn't test a work that is found this way."], "why_null": "Values of lattice_lengths_A and fit that aren't known to be sound are left out."}, "run_times": ["structure search with the learned potential PET-MAD and D3 (27 atoms): 59 s on 16 vCPUs (AMD EPYC).", "r²SCAN+rVV10 potentials and edges of a bulk crystal in our DFT code (5 atoms): 6 s on 16 vCPUs (AMD EPYC).", "HSE06 band edges of a bulk crystal in our DFT code (5 atoms): 12 s on 16 vCPUs (AMD EPYC).", "r²SCAN+rVV10 relaxation of a slab in our DFT code, 4 runs (12 to 27 atoms): 123 to 368 s each on 16 vCPUs (Intel Xeon).", "r²SCAN+rVV10 single point of a slab in our DFT code, 4 runs (12 to 27 atoms): 87 to 472 s each on 16 vCPUs (Intel Xeon).", "r²SCAN+rVV10 relaxation of a slab in our DFT code (15 atoms): 21 s on 16 vCPUs (Intel Xeon).", "r²SCAN+rVV10 single point of a slab in our DFT code (15 atoms): 28 s on 16 vCPUs (Intel Xeon).", "r²SCAN+rVV10 relaxation of the film that starts from the table's slab in our DFT code (12 atoms): 162 s on 16 vCPUs (Intel Xeon).", "r²SCAN+rVV10 single point of the film that starts from the table's slab in our DFT code (12 atoms): 121 s on 16 vCPUs (Intel Xeon).", "HSE06 band edges of SrMg₂Sb₂, at listed points and over the zone, in our DFT code (5 atoms): 20 s on 16 vCPUs (Intel Xeon)."]}